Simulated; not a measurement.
{"material": "P2₁/c Ba₂TiO₄(010) on Fm-3m HfO₂(111)", "family": "junctions of semiconductors and insulators", "design": {"substrate": "HfO2 Fm-3m", "film": "Ba2TiO4", "fit": 1}, "method": "One abrupt interface between two stoichiometric slabs in vacuum, at 0 K, with the film strained to the substrate. Indices are on the axes of each space group's standard setting. Each crystal was relaxed beforehand in r²SCAN+rVV10 in VASP. The learned potential PET-MAD ranked its faces and endings, and with D3 chose the arrangement, and but for magnetic metals and some other magnets set the film's thinning and inner displacements and each slab's far face, which DFT holds as they are. r²SCAN+rVV10 in our DFT code (PAW, 480 eV, dipole correction) relaxed up to 6 Å on each side of the interface, and the same atoms of each slab alone, for up to three pairs of endings. The values are those of the pair with the highest work of separation less the cost of its two cuts, which is the potential's less what the bare slabs gain in DFT. Band edges are those of the unstrained bulk crystals in HSE06, plus any spin–orbit shift from r²SCAN in VASP, lined up by the atoms' potentials in each slab's middle, and followed to the interface along any field there.", "check_against_measurements": {"summary": "The valence offsets were compared with published measurements on 103 pairs, whatever face was measured, and the conduction offsets on 40, many of them derived from measured gaps. They were 0.91 and 0.93 eV off (root mean square). Half of the valence offsets were within 0.38 eV, but 19 missed by over 1 eV, and the worst by 3.9 eV. Sorted afterwards, those with a face that is said to be made neutral by a partly filled plane, or with a warning of a field, did no better than predicting no change, and those with a gap of over 6 eV were about 1.2 eV off. The work and the dipole are unchecked. About a fifth of the library was added after this comparison: most of its magnets, ordered alloys and semimetals, every crystal of over 24 atoms, and those with Pr, Nd or a noble gas.", "properties": {"valence offset": {"bar": "missed, with a mean error in a change of 0.92 eV, against a bar of 0.35 and 1.76 for predicting no change", "least_change_taken_as_resolved": "0.95 eV"}, "conduction offset": {"bar": "missed, with a mean error in a change of 0.70 eV, against a bar of 0.35 and 1.42 for predicting no change", "least_change_taken_as_resolved": "0.95 eV"}}}, "known_limit": "Our DFT code often warns that a k-mesh, which is shifted off Γ, lacks the crystal's symmetry. For 107 bulk crystals with that warning, the HSE06 gaps were within 0.1 eV of VASP's. Its effect on the slabs is untested.", "warnings": ["Only those faces of Ba₂TiO₄ that have small cells were tried, so it may have one of lower energy.", "Nothing tests how far the two crystals would react in time, or whether this interface could be grown. Other faces, endings or oxygen contents can give very different values."], "caution": "Some of these results are doubtful; see the notes after them.", "substrate": {"formula": "HfO2", "space_group": "Fm-3m", "lattice_lengths_A": [5.038, 5.038, 5.038], "face": "(111)", "cells_in_the_ending": 1, "outer_planes_before_relaxing": "O, Hf at 0.7 Å, O at 1.5 Å, O at 2.9 Å", "on_the_relaxed_bare_face": "each element's outermost atom lies at a depth of 0.0 Å for O and 0.8 Å for Hf", "hse06_gap_eV": 5.43, "r2scan_rvv10_gap_without_spin_orbit_coupling_eV": 4.29, "spin_orbit_coupling_included": true, "bare_ionisation_energy_eV": 7.87, "bare_electron_affinity_eV": 2.44}, "film": {"formula": "Ba2TiO4", "space_group": "P2_1/c", "lattice_lengths_A": [6.095, 7.654, 11.82], "face": "(010)", "cells_in_the_ending": 1, "outer_planes_before_relaxing": "BaO, BaO₂ at 1.4 Å, TiO at 1.8 Å, TiO at 2.2 Å (the cut goes through a plane of Ba₂O₂, and leaves it partly filled, with BaO)", "on_the_relaxed_bare_face": "each element's outermost atom lies at a depth of 0.0 Å for O, 0.2 Å for Ba and 1.6 Å for Ti", "note": "The lattice lengths are the unstrained crystal's, and the bare levels the strained film's.", "hse06_gap_eV": 5.76, "r2scan_rvv10_gap_without_spin_orbit_coupling_eV": 4.77, "spin_orbit_coupling_included": true, "bare_ionisation_energy_eV": 5.44, "bare_electron_affinity_eV": -0.32}, "fit": "1 cell of Ba₂TiO₄(010) on 6 of HfO₂(111), with [100] along [1-21], in 65.9 Å² and 196 atoms; the film is strained by +4.7% and −1.4% in the plane and −0.9% along its normal", "values": {"valence_offset_eV": 0.73, "conduction_offset_eV": 1.06, "work_of_separation_J_per_m2": 0.85, "shortest_distance_across_A": 1.98, "interface_dipole_eV": -1.7, "alignment": "staggered (type II), with the lower conduction edge in HfO₂ and the higher valence edge in Ba₂TiO₄"}, "standard_errors": {}, "definitions": {"valence_offset_eV": "The film's valence edge less the substrate's.", "conduction_offset_eV": "The film's conduction edge less the substrate's.", "work_of_separation_J_per_m2": "The energy to part the interface into two relaxed slabs, with the film still strained.", "shortest_distance_across_A": "The shortest distance between an atom of the substrate and one of the film.", "interface_dipole_eV": "How far joining raises the film's levels against the substrate's, from where a common vacuum level puts them."}, "search": ["the learned potential PET-MAD, with D3's dispersion, relaxed 32 placings, and has a work of separation of 0.96 J/m² for this one", "HfO₂ ends, before relaxing and in one cell of its face, in O, Hf at 0.7 Å, O at 1.5 Å, O at 2.9 Å", "Ba₂TiO₄ ends, before relaxing and in one cell of its face, in BaO, BaO₂ at 1.4 Å, TiO at 1.8 Å, TiO at 2.2 Å (the cut goes through a plane of Ba₂O₂, and leaves it partly filled, with BaO)"], "other_endings": [], "bonding": "shortest distance across 1.98 Å (O–Hf, the film's atom first); contacts within 1.17 times their covalent radii and 0.7 Å of both atoms' shortest: O–Hf 1.5 per nm² at 1.98 Å, Ba–O 6.1 per nm² at 2.56–3.20 Å", "structure": {"cell_A": [[0.0, 6.17, 0.0], [-10.687, 0.0, 0.0], [0.0, 0.0, 53.76]], "symbols": "O Hf O O Hf O O Hf O O Hf O O Hf O O Hf O O Hf O O Hf O O Hf O O Hf O O Hf O O Hf O O Hf O O Hf O O Hf O O Hf O O Hf O O Hf O O Hf O O Hf O O Hf O O Hf O O Hf O O Hf O O Hf O O Hf O O Hf O O Hf O O Hf O O Hf O O Hf O O Hf O O Hf O O Hf O O Hf O O Hf O O Hf O O Hf O O Hf O O Hf O O Hf O O Hf O O Ba Ba O O Ti O O Ti O O Ba O Ba Ba O Ba O O Ti O O Ti O O Ba O Ba Ba O Ba O O Ti O O Ti O O Ba O Ba Ba O Ba O O Ti O O Ti O O Ba O Ba Ba O Ba O O Ti O O Ti O O Ba Ba O", "substrate_atoms": 126, "positions_from_the_learned_potential_A": [[-7.12, 2.06, 7.06], [-7.13, 6.16, 7.86], [-5.34, 1.03, 8.59], [-7.12, 6.17, 9.99], [-5.35, 1.03, 10.73], [-7.12, 2.06, 11.46], [-5.34, 1.03, 12.93], [-7.12, 2.06, 13.66], [-7.12, 0.0, 14.38], [-7.12, 2.06, 15.84], [-7.12, 0.0, 16.57], [-5.34, 1.03, 17.29], [-7.12, 0.0, 18.75], [-5.34, 1.03, 19.47], [-7.12, 2.06, 20.2], [-5.29, 1.14, 21.72], [-7.14, 2.02, 22.42], [-7.13, 6.14, 22.8], [-7.19, 1.83, 24.63], [-7.1, 0.08, 25.85], [-5.15, 1.28, 26.14], [-8.9, 5.14, 7.06], [-8.91, 3.08, 7.86], [-7.12, 4.11, 8.59], [-8.91, 3.08, 9.99], [-7.13, 4.11, 10.73], [-8.91, 5.14, 11.46], [-7.12, 4.11, 12.93], [-8.91, 5.14, 13.66], [-8.91, 3.09, 14.38], [-8.91, 5.14, 15.84], [-8.91, 3.09, 16.57], [-7.12, 4.11, 17.29], [-8.91, 3.09, 18.75], [-7.12, 4.11, 19.47], [-8.91, 5.14, 20.2], [-7.14, 4.0, 21.63], [-8.85, 5.14, 22.37], [-8.91, 3.21, 23.29], [-8.73, 5.34, 24.76], [-8.89, 3.08, 25.36], [-7.11, 3.92, 26.19], [-3.56, 2.06, 7.06], [-3.57, 6.16, 7.86], [-1.78, 1.03, 8.59], [-3.56, 6.17, 9.99], [-1.79, 1.03, 10.73], [-3.56, 2.06, 11.46], [-1.78, 1.03, 12.93], [-3.56, 2.06, 13.66], [-3.56, 0.0, 14.38], [-3.56, 2.06, 15.84], [-3.56, 0.0, 16.57], [-1.78, 1.03, 17.29], [-3.56, 0.0, 18.75], [-1.78, 1.03, 19.47], [-3.56, 2.06, 20.2], [-1.77, 1.1, 21.78], [-3.56, 2.13, 22.35], [-3.61, 6.02, 23.1], [-3.47, 2.0, 24.42], [-3.6, 0.06, 25.14], [-1.96, 1.34, 26.41], [-5.34, 5.14, 7.06], [-5.35, 3.08, 7.86], [-3.56, 4.11, 8.59], [-5.34, 3.08, 9.99], [-3.57, 4.11, 10.73], [-5.34, 5.14, 11.46], [-3.56, 4.11, 12.93], [-5.34, 5.14, 13.66], [-5.34, 3.09, 14.38], [-5.34, 5.14, 15.84], [-5.34, 3.09, 16.57], [-3.56, 4.11, 17.29], [-5.34, 3.09, 18.75], [-3.56, 4.11, 19.47], [-5.34, 5.14, 20.2], [-3.56, 4.06, 21.63], [-5.42, 5.16, 22.36], [-5.41, 3.21, 23.25], [-5.5, 5.36, 24.72], [-5.39, 3.17, 25.28], [-3.62, 4.09, 26.02], [-10.69, 2.06, 7.06], [-0.0, 6.16, 7.86], [-8.9, 1.03, 8.59], [-10.69, 6.17, 9.99], [-8.91, 1.03, 10.73], [-0.0, 2.06, 11.46], [-8.91, 1.03, 12.93], [0.0, 2.06, 13.66], [-0.0, 0.0, 14.38], [0.0, 2.06, 15.84], [-0.0, 0.0, 16.57], [-8.91, 1.03, 17.29], [-0.0, 0.0, 18.75], [-8.91, 1.03, 19.47], [0.0, 2.06, 20.2], [-8.97, 1.14, 21.72], [-0.0, 2.12, 22.4], [-10.61, 6.01, 23.14], [-0.1, 1.93, 24.51], [-10.55, 6.15, 25.23], [-9.15, 1.22, 26.35], [-1.78, 5.14, 7.06], [-1.78, 3.08, 7.86], [-10.69, 4.11, 8.59], [-1.78, 3.08, 9.99], [-0.01, 4.11, 10.73], [-1.78, 5.14, 11.46], [-0.0, 4.11, 12.93], [-1.78, 5.14, 13.66], [-1.78, 3.09, 14.38], [-1.78, 5.14, 15.84], [-1.78, 3.09, 16.57], [-0.0, 4.11, 17.29], [-1.78, 3.09, 18.75], [0.0, 4.11, 19.47], [-1.78, 5.14, 20.2], [-10.67, 4.06, 21.62], [-1.76, 5.15, 22.4], [-1.74, 3.27, 23.22], [-1.77, 5.39, 24.71], [-1.8, 3.1, 25.32], [-10.65, 4.05, 26.02], [-1.24, 3.98, 46.7], [-9.47, 4.24, 46.52], [-5.2, 4.46, 45.5], [-7.61, 5.65, 45.38], [-5.89, 1.96, 45.33], [-1.78, 4.47, 45.08], [-8.91, 2.27, 45.1], [-2.89, 5.89, 44.84], [-7.42, 1.22, 44.75], [-0.15, 4.92, 44.32], [-2.52, 3.09, 44.13], [-0.55, 1.38, 44.16], [-5.65, 4.49, 43.11], [-8.49, 4.4, 42.95], [-4.32, 1.32, 43.16], [-7.17, 1.11, 42.96], [-1.89, 4.37, 41.77], [-10.23, 2.81, 41.61], [-1.75, 0.89, 41.65], [-5.47, 4.34, 41.33], [-9.67, 6.07, 41.24], [-4.32, 2.99, 40.95], [-0.12, 1.25, 40.86], [-7.08, 3.91, 40.56], [-4.85, 5.89, 40.58], [-7.18, 1.22, 40.39], [-1.67, 4.2, 39.32], [-9.54, 4.26, 39.2], [-3.13, 1.38, 39.2], [-0.31, 1.44, 39.09], [-5.49, 4.42, 38.02], [-7.82, 5.92, 37.84], [-5.58, 1.71, 37.84], [-1.85, 4.39, 37.54], [-8.33, 2.66, 37.46], [-2.99, 5.74, 37.16], [-7.2, 1.3, 37.08], [-0.24, 4.8, 36.77], [-2.47, 2.83, 36.78], [-0.15, 1.33, 36.6], [-5.65, 4.52, 35.53], [-8.47, 4.46, 35.41], [-4.19, 1.18, 35.41], [-7.02, 1.11, 35.3], [-1.84, 4.31, 34.22], [-10.2, 2.8, 34.04], [-1.74, 0.83, 34.05], [-5.47, 4.34, 33.75], [-9.67, 6.07, 33.66], [-4.24, 3.03, 33.44], [-0.11, 1.26, 33.27], [-7.06, 3.94, 32.91], [-4.93, 5.95, 33.11], [-7.26, 1.23, 32.8], [-1.73, 4.6, 31.79], [-9.78, 4.38, 31.42], [-3.14, 1.19, 31.79], [-0.27, 1.56, 31.53], [-6.14, 4.37, 30.19], [-8.06, 6.17, 30.52], [-5.84, 1.76, 30.17], [-2.19, 4.43, 30.04], [-8.41, 2.69, 29.46], [-3.76, 5.36, 29.82], [-7.39, 1.22, 29.38], [-0.77, 5.16, 29.23], [-2.38, 2.66, 29.62], [-0.12, 1.49, 28.87], [-3.97, 1.21, 28.37], [-6.93, 0.23, 27.84]], "relaxed_positions_A": [[-7.12, 2.06, 7.06], [-7.13, 6.16, 7.86], [-5.34, 1.03, 8.59], [-7.12, 6.17, 9.99], [-5.35, 1.03, 10.73], [-7.12, 2.06, 11.46], [-5.34, 1.03, 12.93], [-7.12, 2.06, 13.66], [-7.12, 0.0, 14.38], [-7.12, 2.06, 15.84], [-7.12, 0.0, 16.57], [-5.34, 1.03, 17.29], [-7.12, 0.0, 18.75], [-5.34, 1.03, 19.47], [-7.12, 2.06, 20.2], [-5.29, 1.14, 21.71], [-7.14, 2.02, 22.43], [-7.13, 6.14, 22.78], [-7.18, 1.84, 24.6], [-7.09, 0.08, 25.86], [-5.16, 1.27, 26.13], [-8.9, 5.14, 7.06], [-8.91, 3.08, 7.86], [-7.12, 4.11, 8.59], [-8.91, 3.08, 9.99], [-7.13, 4.11, 10.73], [-8.91, 5.14, 11.46], [-7.12, 4.11, 12.93], [-8.91, 5.14, 13.66], [-8.91, 3.09, 14.38], [-8.91, 5.14, 15.84], [-8.91, 3.09, 16.57], [-7.12, 4.11, 17.29], [-8.91, 3.09, 18.75], [-7.12, 4.11, 19.47], [-8.91, 5.14, 20.2], [-7.14, 4.0, 21.63], [-8.85, 5.14, 22.39], [-8.92, 3.2, 23.29], [-8.73, 5.34, 24.72], [-8.88, 3.07, 25.37], [-7.11, 3.94, 26.16], [-3.56, 2.06, 7.06], [-3.57, 6.16, 7.86], [-1.78, 1.03, 8.59], [-3.56, 6.17, 9.99], [-1.79, 1.03, 10.73], [-3.56, 2.06, 11.46], [-1.78, 1.03, 12.93], [-3.56, 2.06, 13.66], [-3.56, 0.0, 14.38], [-3.56, 2.06, 15.84], [-3.56, 0.0, 16.57], [-1.78, 1.03, 17.29], [-3.56, 0.0, 18.75], [-1.78, 1.03, 19.47], [-3.56, 2.06, 20.2], [-1.77, 1.1, 21.76], [-3.56, 2.13, 22.35], [-3.6, 6.03, 23.09], [-3.48, 2.01, 24.41], [-3.59, 0.06, 25.14], [-1.99, 1.32, 26.37], [-5.34, 5.14, 7.06], [-5.35, 3.08, 7.86], [-3.56, 4.11, 8.59], [-5.34, 3.08, 9.99], [-3.57, 4.11, 10.73], [-5.34, 5.14, 11.46], [-3.56, 4.11, 12.93], [-5.34, 5.14, 13.66], [-5.34, 3.09, 14.38], [-5.34, 5.14, 15.84], [-5.34, 3.09, 16.57], [-3.56, 4.11, 17.29], [-5.34, 3.09, 18.75], [-3.56, 4.11, 19.47], [-5.34, 5.14, 20.2], [-3.56, 4.06, 21.63], [-5.41, 5.16, 22.39], [-5.4, 3.21, 23.24], [-5.49, 5.36, 24.68], [-5.38, 3.16, 25.28], [-3.62, 4.09, 26.0], [-10.69, 2.06, 7.06], [-0.0, 6.16, 7.86], [-8.9, 1.03, 8.59], [-10.69, 6.17, 9.99], [-8.91, 1.03, 10.73], [-0.0, 2.06, 11.46], [-8.91, 1.03, 12.93], [0.0, 2.06, 13.66], [0.0, 0.0, 14.38], [0.0, 2.06, 15.84], [0.0, 0.0, 16.57], [-8.91, 1.03, 17.29], [0.0, 0.0, 18.75], [-8.91, 1.03, 19.47], [0.0, 2.06, 20.2], [-8.96, 1.15, 21.71], [-0.0, 2.12, 22.41], [-10.62, 6.02, 23.12], [-0.11, 1.92, 24.5], [-10.54, 6.14, 25.23], [-9.14, 1.21, 26.32], [-1.78, 5.14, 7.06], [-1.78, 3.08, 7.86], [-10.69, 4.11, 8.59], [-1.78, 3.08, 9.99], [-0.01, 4.11, 10.73], [-1.78, 5.14, 11.46], [0.0, 4.11, 12.93], [-1.78, 5.14, 13.66], [-1.78, 3.09, 14.38], [-1.78, 5.14, 15.84], [-1.78, 3.09, 16.57], [0.0, 4.11, 17.29], [-1.78, 3.09, 18.75], [0.0, 4.11, 19.47], [-1.78, 5.14, 20.2], [-10.67, 4.06, 21.62], [-1.75, 5.16, 22.42], [-1.75, 3.27, 23.22], [-1.76, 5.39, 24.67], [-1.8, 3.08, 25.32], [-10.65, 4.05, 25.99], [-1.26, 3.96, 46.72], [-9.5, 4.22, 46.54], [-5.22, 4.44, 45.52], [-7.64, 5.64, 45.4], [-5.91, 1.94, 45.35], [-1.8, 4.45, 45.1], [-8.93, 2.26, 45.12], [-2.91, 5.87, 44.86], [-7.44, 1.2, 44.77], [-0.17, 4.91, 44.34], [-2.55, 3.07, 44.14], [-0.57, 1.37, 44.18], [-5.67, 4.48, 43.13], [-8.52, 4.38, 42.96], [-4.34, 1.31, 43.18], [-7.19, 1.1, 42.98], [-1.92, 4.35, 41.79], [-10.25, 2.8, 41.63], [-1.77, 0.88, 41.66], [-5.49, 4.32, 41.35], [-9.69, 6.05, 41.26], [-4.35, 2.97, 40.97], [-0.15, 1.23, 40.88], [-7.1, 3.9, 40.58], [-4.88, 5.88, 40.6], [-7.2, 1.2, 40.41], [-1.7, 4.18, 39.33], [-9.56, 4.24, 39.22], [-3.15, 1.36, 39.22], [-0.33, 1.43, 39.11], [-5.51, 4.4, 38.04], [-7.84, 5.91, 37.86], [-5.6, 1.7, 37.86], [-1.88, 4.37, 37.56], [-8.35, 2.64, 37.47], [-3.01, 5.72, 37.18], [-7.22, 1.29, 37.09], [-0.26, 4.79, 36.79], [-2.49, 2.82, 36.8], [-0.17, 1.31, 36.62], [-5.67, 4.5, 35.55], [-8.5, 4.44, 35.43], [-4.21, 1.16, 35.43], [-7.04, 1.1, 35.32], [-1.86, 4.29, 34.24], [-10.22, 2.79, 34.06], [-1.76, 0.81, 34.07], [-5.49, 4.32, 33.77], [-9.69, 6.05, 33.68], [-4.27, 3.01, 33.43], [-0.13, 1.25, 33.3], [-7.09, 3.93, 32.92], [-4.96, 5.93, 33.1], [-7.28, 1.22, 32.86], [-1.75, 4.58, 31.77], [-9.79, 4.36, 31.5], [-3.15, 1.17, 31.82], [-0.29, 1.54, 31.55], [-6.12, 4.36, 30.32], [-8.08, 6.16, 30.52], [-5.83, 1.74, 30.19], [-2.19, 4.42, 30.03], [-8.4, 2.68, 29.49], [-3.76, 5.34, 29.79], [-7.39, 1.21, 29.41], [-0.77, 5.16, 29.22], [-2.37, 2.64, 29.61], [-0.1, 1.47, 28.96], [-3.99, 1.21, 28.4], [-6.93, 0.24, 27.83]], "largest_force_eV_per_A": 0.054}, "notes_on_the_results": {"warnings": ["Ba₂TiO₄'s bare levels, and so the dipole, are those of its partly filled plane, and may be far from a real surface's. So may the line-up, where the crystals hardly bond."]}, "run_times": ["structure search with the learned potential PET-MAD and D3 (196 atoms): 399 s on 16 vCPUs (Intel Xeon).", "r²SCAN+rVV10 potentials and edges of a bulk crystal in our DFT code, 2 runs (3 to 28 atoms): 7 to 15 s each on 16 vCPUs (AMD EPYC, Intel Xeon).", "HSE06 band edges of a bulk crystal in our DFT code (3 atoms): 8 s on 16 vCPUs (Intel Xeon).", "HSE06 band edges of a bulk crystal in our DFT code (28 atoms): 9 s on 60 vCPUs (AMD EPYC).", "r²SCAN+rVV10 relaxation of a slab in our DFT code, 3 runs (70 to 196 atoms): 67 to 2,177 s each on 16 vCPUs (Intel Xeon).", "r²SCAN+rVV10 single point of a slab in our DFT code, 3 runs (70 to 196 atoms): 32 to 291 s each on 16 vCPUs (Intel Xeon)."]}